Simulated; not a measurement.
{"series": "added HX (6.6 per nm², or 1/2 for each (1×1) cell of the unreconstructed face), on hydroxylated MgO(111), with 13.1 bridging OH per nm²", "what_changes": "the halogen X", "about": "These values are gathered from the members' own records, and the series may have further members that aren't given here. A pair of members is compared in the methods that have both. The methods disagree on it if two put it in opposite orders, each by more than any stated margin, and it's otherwise too close to tell if one is within that margin. Signs are counted likewise. A percentage is null where the mean size is within the margin. Agreement between methods doesn't show that they're right.", "quantities": [{"quantity": "the mean energy of HX(g) → HX(surface, split or whole), in eV", "methods_and_checks": ["r²SCAN+rVV10, on the lowest structures that a search on learned potentials and DFT's relaxations found. A mean or a change counts from the starting surface. RPBE, rev-vdW-DF2 and HSE06 are single points on the r²SCAN+rVV10 structures and lattice, and of those only rev-vdW-DF2 has dispersion. The cell keeps the untreated lattice, so a modified layer can be strained. Energies have no zero-point, thermal or spin–orbit terms, and none is a barrier. These values haven't been checked against measurements."], "members": [{"member": "F", "note": "Back bonds broken in the cell: 18 (18 of them to the starting surface's bridging OH, NHₓ or F). Added atoms that lie beneath a neighbour, other than H on N, O or a halogen: 0. Still whole: 0 of the 6 HF. Formed, and still on the surface: 6 H₂O.", "r²SCAN+rVV10": -1.49, "RPBE": -1.26, "rev-vdW-DF2": -1.43, "HSE06": -1.37}, {"member": "Cl", "note": "Back bonds broken in the cell: 12 (6 of them to the starting surface's bridging OH, NHₓ or F). Added atoms that lie beneath a neighbour, other than H on N, O or a halogen: 1. Atoms other than H, N, O, S and halogens that lie over 1.2 Å from the starting places that they best match: 2 Mg (up to 4.0 Å; 2 lifted by over 1.5 Å, and at most 3.3). Still whole: 0 of the 6 HCl. New bonds to the starting surface's terminal groups aren't counted, though those can take part. Formed, and still on the surface: 4 H₂O (4 bonded to an atom of the surface).", "r²SCAN+rVV10": -0.86, "RPBE": -0.47, "rev-vdW-DF2": -0.8, "HSE06": -0.67}], "agreement": {"margin": 0.03, "all methods": {"on_each_member's_sign": {"agree": 2, "disagree": 0}, "on_each_pair's_order": {"agree": 1, "disagree": 0}}, "RPBE against r²SCAN+rVV10": {"on_each_member's_sign": {"agree": 2, "disagree": 0}, "on_each_pair's_order": {"agree": 1, "disagree": 0}, "mean_difference": 0.31, "mean_absolute_difference_as_percent_of_the_mean_size": 26.4, "mean_absolute_difference_in_changes_between_members_as_percent_of_their_mean_size": 25.4}, "rev-vdW-DF2 against r²SCAN+rVV10": {"on_each_member's_sign": {"agree": 2, "disagree": 0}, "on_each_pair's_order": {"agree": 1, "disagree": 0}, "mean_difference": 0.06, "mean_absolute_difference_as_percent_of_the_mean_size": 5.1, "mean_absolute_difference_in_changes_between_members_as_percent_of_their_mean_size": 0.0}, "HSE06 against r²SCAN+rVV10": {"on_each_member's_sign": {"agree": 2, "disagree": 0}, "on_each_pair's_order": {"agree": 1, "disagree": 0}, "mean_difference": 0.155, "mean_absolute_difference_as_percent_of_the_mean_size": 13.2, "mean_absolute_difference_in_changes_between_members_as_percent_of_their_mean_size": 11.1}}}, {"quantity": "the rise of the vacuum level over the slab's inside, in eV", "methods_and_checks": ["r²SCAN+rVV10, on the lowest structures that a search on learned potentials and DFT's relaxations found. A mean or a change counts from the starting surface. RPBE, rev-vdW-DF2 and HSE06 are single points on the r²SCAN+rVV10 structures and lattice, and of those only rev-vdW-DF2 has dispersion. The cell keeps the untreated lattice, so a modified layer can be strained. Energies have no zero-point, thermal or spin–orbit terms, and none is a barrier. These values haven't been checked against measurements. A rebuilt layer's shift of levels depends on the structure that its search ended in, which all the methods share. In 76 such layers a second search moved it by a mean 22% (0.24 eV) in r²SCAN+rVV10, and by up to 2 eV, with a change of sign. It moved 78 plain overlayers' shifts by a mean 4%, and seven of those by 0.05 to 0.5 eV."], "members": [{"member": "F", "r²SCAN+rVV10": 2.1, "RPBE": 2.01, "rev-vdW-DF2": 2.01, "HSE06": 2.2}, {"member": "Cl", "r²SCAN+rVV10": 3.92, "RPBE": 3.8, "rev-vdW-DF2": 3.77, "HSE06": 4.02}], "agreement": {"margin": 0.03, "all methods": {"on_each_member's_sign": {"agree": 2, "disagree": 0}, "on_each_pair's_order": {"agree": 1, "disagree": 0}}, "RPBE against r²SCAN+rVV10": {"on_each_member's_sign": {"agree": 2, "disagree": 0}, "on_each_pair's_order": {"agree": 1, "disagree": 0}, "mean_difference": -0.105, "mean_absolute_difference_as_percent_of_the_mean_size": 3.5, "mean_absolute_difference_in_changes_between_members_as_percent_of_their_mean_size": 1.6}, "rev-vdW-DF2 against r²SCAN+rVV10": {"on_each_member's_sign": {"agree": 2, "disagree": 0}, "on_each_pair's_order": {"agree": 1, "disagree": 0}, "mean_difference": -0.12, "mean_absolute_difference_as_percent_of_the_mean_size": 4.0, "mean_absolute_difference_in_changes_between_members_as_percent_of_their_mean_size": 3.3}, "HSE06 against r²SCAN+rVV10": {"on_each_member's_sign": {"agree": 2, "disagree": 0}, "on_each_pair's_order": {"agree": 1, "disagree": 0}, "mean_difference": 0.1, "mean_absolute_difference_as_percent_of_the_mean_size": 3.3, "mean_absolute_difference_in_changes_between_members_as_percent_of_their_mean_size": 0.0}}}, {"quantity": "the energy to take off MgX₂(g), in eV", "methods_and_checks": ["r²SCAN+rVV10. Each value is one local removal from the lowest structure that a search found, with ligands from within 5 Å. What stays behind was only relaxed, so a value is an upper bound, and can jump by several eV between members with the atom that was within reach and how well its hole heals. All the methods share those structures, so their agreement doesn't make such a jump a trend in etching. None has been checked against a measurement. RPBE, rev-vdW-DF2 and HSE06 are single points on the r²SCAN+rVV10 structures and lattice, and of those only rev-vdW-DF2 has dispersion. The cell keeps the untreated lattice, so a modified layer can be strained. Energies have no zero-point, thermal or spin–orbit terms, and none is a barrier."], "members": [{"member": "F", "note": "Bonds cut: 4 Mg–O and 4 Mg–F. It had 2 of its 2 ligands already.", "r²SCAN+rVV10": 5.84, "RPBE": 4.6, "rev-vdW-DF2": 5.31, "HSE06": 5.48}, {"member": "Cl", "note": "Bonds cut: 2 Mg–O and 2 Mg–Cl. It had 2 of its 2 ligands already.", "r²SCAN+rVV10": 3.07, "RPBE": 1.71, "rev-vdW-DF2": 2.74, "HSE06": 2.38}], "agreement": {"margin": 0.03, "all methods": {"on_each_member's_sign": {"agree": 2, "disagree": 0}, "on_each_pair's_order": {"agree": 1, "disagree": 0}}, "RPBE against r²SCAN+rVV10": {"on_each_member's_sign": {"agree": 2, "disagree": 0}, "on_each_pair's_order": {"agree": 1, "disagree": 0}, "mean_difference": -1.3, "mean_absolute_difference_as_percent_of_the_mean_size": 29.2, "mean_absolute_difference_in_changes_between_members_as_percent_of_their_mean_size": 4.3}, "rev-vdW-DF2 against r²SCAN+rVV10": {"on_each_member's_sign": {"agree": 2, "disagree": 0}, "on_each_pair's_order": {"agree": 1, "disagree": 0}, "mean_difference": -0.43, "mean_absolute_difference_as_percent_of_the_mean_size": 9.7, "mean_absolute_difference_in_changes_between_members_as_percent_of_their_mean_size": 7.2}, "HSE06 against r²SCAN+rVV10": {"on_each_member's_sign": {"agree": 2, "disagree": 0}, "on_each_pair's_order": {"agree": 1, "disagree": 0}, "mean_difference": -0.525, "mean_absolute_difference_as_percent_of_the_mean_size": 11.8, "mean_absolute_difference_in_changes_between_members_as_percent_of_their_mean_size": 11.9}}}, {"quantity": "the energy to take off H₂O(g), in eV", "methods_and_checks": ["r²SCAN+rVV10. Each value is one local removal from the lowest structure that a search found, with ligands from within 5 Å. What stays behind was only relaxed, so a value is an upper bound, and can jump by several eV between members with the atom that was within reach and how well its hole heals. All the methods share those structures, so their agreement doesn't make such a jump a trend in etching. None has been checked against a measurement. RPBE, rev-vdW-DF2 and HSE06 are single points on the r²SCAN+rVV10 structures and lattice, and of those only rev-vdW-DF2 has dispersion. The cell keeps the untreated lattice, so a modified layer can be strained. Energies have no zero-point, thermal or spin–orbit terms, and none is a barrier."], "members": [{"member": "F", "note": "Bonds cut: none. It had 2 of its 2 ligands already.", "r²SCAN+rVV10": 0.75, "RPBE": 0.37, "rev-vdW-DF2": 0.72, "HSE06": 0.61}, {"member": "Cl", "note": "Bonds cut: 1 Mg–O. It had 2 of its 2 ligands already.", "r²SCAN+rVV10": 1.48, "RPBE": 1.1, "rev-vdW-DF2": 1.36, "HSE06": 1.3}], "agreement": {"margin": 0.03, "all methods": {"on_each_member's_sign": {"agree": 2, "disagree": 0}, "on_each_pair's_order": {"agree": 1, "disagree": 0}}, "RPBE against r²SCAN+rVV10": {"on_each_member's_sign": {"agree": 2, "disagree": 0}, "on_each_pair's_order": {"agree": 1, "disagree": 0}, "mean_difference": -0.38, "mean_absolute_difference_as_percent_of_the_mean_size": 34.1, "mean_absolute_difference_in_changes_between_members_as_percent_of_their_mean_size": 0.0}, "rev-vdW-DF2 against r²SCAN+rVV10": {"on_each_member's_sign": {"agree": 2, "disagree": 0}, "on_each_pair's_order": {"agree": 1, "disagree": 0}, "mean_difference": -0.075, "mean_absolute_difference_as_percent_of_the_mean_size": 6.7, "mean_absolute_difference_in_changes_between_members_as_percent_of_their_mean_size": 12.3}, "HSE06 against r²SCAN+rVV10": {"on_each_member's_sign": {"agree": 2, "disagree": 0}, "on_each_pair's_order": {"agree": 1, "disagree": 0}, "mean_difference": -0.16, "mean_absolute_difference_as_percent_of_the_mean_size": 14.3, "mean_absolute_difference_in_changes_between_members_as_percent_of_their_mean_size": 5.5}}}]}